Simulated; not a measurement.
{"subject": "Diffusion of H along the coincidence interface of Ru(0001) with two sheets of graphene", "series": ["Solutes and the host's own atoms diffusing along the coincidence interface of Ru(0001) with two sheets of graphene, in which the moving element changes", "Diffusion of H along interfaces of Ru (hcp), in which the liner or cap changes"], "method": "Plane-wave PAW r²SCAN+rVV10, at a cutoff of 510 eV, with no spin–orbit coupling, zero-point energy, tunnelling or entropy. The periodic cell has 155 sites and one defect, 9.7 Å from its images. Its size is fixed, as are the atoms at its second interface, 15.4 Å away through the Ru and 6.3 Å on the other side. The sheets were kept from sliding as a whole. The perfect crystal's cell has 96 sites, and meshes that are about as dense. A learned potential proposed the defect's forms and the hops between them, some of several atoms at once, from 4.5 Å into the Ru, where heights are negative, to 1.0 Å beyond the interface. The guest wasn't tried on the sites of the C or inside that, where it may lie lower. An optimiser of ours then relaxed on r²SCAN+rVV10's forces the forms that might be lowest, and the forms and saddles of the lowest routes, aiming at 0.03 eV/Å, on 6 k-points and with a Gaussian smearing of 0.25 eV. Those runs had no spin. Hops in which atoms pass from site to site in a ring round the cell were left out. Each relaxed hop was traced from end to end, in steps that move no atom by more than about 0.7 Å, so a short one may have no points but its ends and its top. No frequencies were calculated. Each energy is a single point on 31 k-points, with a search for lower electronic states, extrapolated from a smearing of 0.15 eV. There the program solves a few k-points and interpolates to the rest, and the search's trials take a coarser mesh. The other methods are such single points on r²SCAN+rVV10's deciding structures, on 31 k-points, scaled to their own volume of Ru: rev-vdW-DF2 (480 eV, lengths × 1.0054) and RPBE+D4 (480 eV, lengths × 1.0022). Lengths, charges and moments are r²SCAN+rVV10's. A route is a chain of hops that carries H on without end, at least partly along the named direction, and its migration barrier is its highest point over that defect's lowest form. Each activation energy counts from the lowest state in its own cell, so where the interface binds the mover it can have a higher one than the crystal and still carry more. An activation energy adds the cost of forming that defect from the lowest state of H in the same cell, with the host's atoms taken from or given to the perfect crystal. H was made to travel only as an interstitial.", "known_errors": "In random cases without a gap, a second search, twice as hard and on another potential, changed the easiest direction's value by 0.03 eV on average (2% of the mean value), and by over 0.1 eV in 4 of 32, and the other direction's by 0.02 eV on average (1% of the mean value), and by over 0.1 eV in 3 of 32. In tests, mostly of metals' grain boundaries, a new search in a cell of about twice the area changed the easiest direction's value by 0.15 eV on average (8% of the mean value), and by over 0.1 eV in 7 of 12, and the other direction's by 0.13 eV on average (6% of the mean value), and by over 0.1 eV in 3 of 11. One ordered boundary or interface at 0 K isn't a real one, which is more disordered and has many routes.", "lab_check": "This sort missed its lab check, of activation energies along wires' interfaces. Differences between liners or caps were off by 0.39 eV, or 128% of their measured size. Real liners and caps are often amorphous, and ours are crystals.", "clean_interface": {"method": "r²SCAN+rVV10", "surface_cells_of_wire_and_partner": [13, 16], "angle_between_their_shortest_lattice_vectors_deg": 13.9, "wire_strain_percent": 0, "partner_principal_strains_percent": [-1.0, -1.0], "wire_thickness_A": 15.4, "partner_thickness_A": 6.3, "wire_atoms_in_a_full_layer": 13, "wire_atoms_added_at_the_interface": 0, "wires_outer_layers": [{"atoms": 13, "spacing_from_the_partners_first_layer_A": 2.46}], "pairs_across_the_interface": {"Ru-C": {"shortest_A": 2.22, "within_2.66_A": {"pairs_per_nm2": 19.5, "mean_A": 2.38}}}, "work_of_separation_J_m2": 0.72, "work_of_parting_one_layer_within_the_wire_J_m2": 6.76, "found_by": "learned potentials' searches over translations and the number of the wire's atoms, with the lowest forms relaxed in r²SCAN+rVV10. The orientation and termination were chosen, and the interface was kept sharp."}, "doubts": ["Some of these results are doubtful; see the notes after them."], "in_the_perfect_crystal": [{"defect": "H on a site", "searched": {"PET-MAD": {"starts": 5, "forms": 1}, "r²SCAN+rVV10": {"forms": 1}}, "forms": [{"form": "A", "H": {"neighbours_A": {"Ru": [1.92, 1.93, 1.98, 1.98, 2.42]}, "next_atom_beyond_those_A": 3.03, "Voronoi_volume_A3": 11.4, "from_the_nearest_Ru_site_A": 1.37, "Bader_charge_e": -0.17}, "over_the_lowest_form_eV": {"r²SCAN+rVV10": 0.0}}], "lowest_form_over_the_lowest_state_of_H_here_eV": {"r²SCAN+rVV10": 2.55, "rev-vdW-DF2": 2.42, "RPBE+D4": 2.82}}, {"defect": "H as an interstitial", "searched": {"PET-MAD": {"starts": 23, "forms": 2, "paths": 14}, "r²SCAN+rVV10": {"forms": 1, "paths": 1}}, "forms": [{"form": "A", "H": {"neighbours_A": {"Ru": [1.92, 1.92, 1.92, 1.93, 1.93, 1.93]}, "next_atom_beyond_those_A": 3.3, "Voronoi_volume_A3": 7.1, "Bader_charge_e": -0.23}, "over_the_lowest_form_eV": {"r²SCAN+rVV10": 0.0}}], "lowest_form_over_the_lowest_state_of_H_here_eV": {"r²SCAN+rVV10": 0.0, "rev-vdW-DF2": 0.0, "RPBE+D4": 0.0}, "main_hops": [{"hop": 1, "between_forms": ["A", "A"], "atoms_that_move_A": [["H", 2.13]], "H_at_the_top": {"neighbours_A": {"Ru": [1.66, 1.66, 1.67]}, "next_atom_beyond_those_A": 2.64, "Voronoi_volume_A3": 8.1, "Bader_charge_e": -0.22}, "top_over_its_two_ends_eV": {"r²SCAN+rVV10": [0.54, 0.54]}, "top_over_the_lowest_form_eV": {"r²SCAN+rVV10": 0.54}}], "lowest_route_in_any_direction": {"hops_in_a_repeat": 2, "repeat_A": 4.25, "highest_hop": 1, "migration_barrier_eV": {"r²SCAN+rVV10": 0.54, "rev-vdW-DF2": 0.5, "RPBE+D4": 0.53}}}], "at_the_interface": [{"defect": "H on a site", "searched": {"PET-MAD": {"starts": 26, "forms": 11}, "r²SCAN+rVV10": {"forms": 3}}, "forms": [{"form": "A", "H": {"height_A": -0.93, "neighbours_A": {"Ru": [1.78, 1.78]}, "next_atom_beyond_those_A": 2.67, "Voronoi_volume_A3": 13.4, "from_the_nearest_Ru_site_A": 1.25, "Bader_charge_e": -0.22}, "over_the_lowest_form_eV": {"r²SCAN+rVV10": 0.0}}], "lowest_form_over_the_lowest_state_of_H_here_eV": {"r²SCAN+rVV10": 1.04, "rev-vdW-DF2": 1.01, "RPBE+D4": 1.34}}, {"defect": "H as an interstitial", "searched": {"PET-MAD": {"starts": 98, "forms": 31, "paths": 365}, "r²SCAN+rVV10": {"forms": 7, "paths": 7, "further_tops_looked_at": 11}}, "forms": [{"form": "A", "H": {"height_A": -0.38, "neighbours_A": {"Ru": [1.81, 1.81, 1.81]}, "next_atom_beyond_those_A": 2.23, "Voronoi_volume_A3": 9.5, "Bader_charge_e": -0.26}, "over_the_lowest_form_eV": {"r²SCAN+rVV10": 0.0}}, {"form": "B", "H": {"height_A": -0.46, "neighbours_A": {"Ru": [1.78, 1.78, 1.81]}, "next_atom_beyond_those_A": 2.25, "Voronoi_volume_A3": 9.0, "Bader_charge_e": -0.26}, "over_the_lowest_form_eV": {"r²SCAN+rVV10": 0.31}}, {"form": "C", "H": {"height_A": -0.53, "neighbours_A": {"Ru": [1.76, 1.77, 1.77]}, "next_atom_beyond_those_A": 2.24, "Voronoi_volume_A3": 8.8, "Bader_charge_e": -0.25}, "over_the_lowest_form_eV": {"r²SCAN+rVV10": 0.4}}, {"form": "D", "H": {"height_A": -0.62, "neighbours_A": {"Ru": [1.74, 1.74, 1.78]}, "next_atom_beyond_those_A": 2.16, "Voronoi_volume_A3": 8.5, "Bader_charge_e": -0.23}, "over_the_lowest_form_eV": {"r²SCAN+rVV10": 0.6}}, {"form": "E", "H": {"height_A": -0.59, "neighbours_A": {"Ru": [1.75, 1.75, 1.81]}, "next_atom_beyond_those_A": 2.24, "Voronoi_volume_A3": 8.5, "Bader_charge_e": -0.24}, "over_the_lowest_form_eV": {"r²SCAN+rVV10": 0.65}}, {"form": "F", "H": {"height_A": -0.53, "neighbours_A": {"Ru": [1.76, 1.76, 1.78]}, "next_atom_beyond_those_A": 2.31, "Voronoi_volume_A3": 8.4, "Bader_charge_e": -0.25}, "over_the_lowest_form_eV": {"r²SCAN+rVV10": 0.75}}], "lowest_form_over_the_lowest_state_of_H_here_eV": {"r²SCAN+rVV10": 0.0, "rev-vdW-DF2": 0.0, "RPBE+D4": 0.0}, "main_hops": [{"hop": 1, "between_forms": ["B", "D"], "atoms_that_move_A": [["H", 1.51]], "H_at_the_top": {"height_A": -0.44, "neighbours_A": {"Ru": [1.67, 1.68]}, "next_atom_beyond_those_A": 2.1, "Voronoi_volume_A3": 8.8, "Bader_charge_e": -0.2}, "top_over_its_two_ends_eV": {"r²SCAN+rVV10": [0.41, 0.12]}, "top_over_the_lowest_form_eV": {"r²SCAN+rVV10": 0.72}}, {"hop": 2, "between_forms": ["E", "C"], "atoms_that_move_A": [["H", 1.58]], "H_at_the_top": {"height_A": -0.39, "neighbours_A": {"Ru": [1.67, 1.68]}, "next_atom_beyond_those_A": 2.19, "Voronoi_volume_A3": 8.5, "Bader_charge_e": -0.21}, "top_over_its_two_ends_eV": {"r²SCAN+rVV10": [0.14, 0.38]}, "top_over_the_lowest_form_eV": {"r²SCAN+rVV10": 0.78}}, {"hop": 3, "between_forms": ["E", "F"], "atoms_that_move_A": [["H", 1.49]], "H_at_the_top": {"height_A": -0.39, "neighbours_A": {"Ru": [1.69, 1.7]}, "next_atom_beyond_those_A": 2.11, "Voronoi_volume_A3": 8.8, "Bader_charge_e": -0.22}, "top_over_its_two_ends_eV": {"r²SCAN+rVV10": [0.34, 0.24]}, "top_over_the_lowest_form_eV": {"r²SCAN+rVV10": 0.99}}, {"hop": 4, "between_forms": ["F", "D"], "atoms_that_move_A": [["H", 1.66]], "H_at_the_top": {"height_A": -0.38, "neighbours_A": {"Ru": [1.65, 1.68]}, "next_atom_beyond_those_A": 2.17, "Voronoi_volume_A3": 8.3, "Bader_charge_e": -0.2}, "top_over_its_two_ends_eV": {"r²SCAN+rVV10": [0.28, 0.43]}, "top_over_the_lowest_form_eV": {"r²SCAN+rVV10": 1.03}}], "lowest_route_along_[2-1-10]": {"hops_in_a_repeat": 8, "repeat_A": {"[2-1-10]": 9.44, "[01-10]": 2.33}, "highest_hop": 4, "migration_barrier_eV": {"r²SCAN+rVV10": 1.03, "rev-vdW-DF2": 1.01, "RPBE+D4": 0.53}}, "lowest_route_along_[01-10]": {"hops_in_a_repeat": 8, "repeat_A": {"[2-1-10]": 9.44, "[01-10]": 2.33}, "highest_hop": 4, "migration_barrier_eV": {"r²SCAN+rVV10": 1.03, "rev-vdW-DF2": 1.01, "RPBE+D4": 0.53}}}], "result": {"in the perfect crystal": {"carried_in_r²SCAN+rVV10_by": "H as an interstitial", "activation_energy_eV": {"r²SCAN+rVV10": 0.54, "rev-vdW-DF2": 0.5, "RPBE+D4": 0.53}}, "along [2-1-10]": {"carried_in_r²SCAN+rVV10_by": "H as an interstitial", "activation_energy_eV": {"r²SCAN+rVV10": 1.03, "rev-vdW-DF2": 1.01, "RPBE+D4": 0.53}}, "along [01-10]": {"carried_in_r²SCAN+rVV10_by": "H as an interstitial", "activation_energy_eV": {"r²SCAN+rVV10": 1.03, "rev-vdW-DF2": 1.01, "RPBE+D4": 0.53}}, "segregation_energy_eV_negative_if_bound": {"r²SCAN+rVV10": -0.49, "rev-vdW-DF2": -0.51, "RPBE+D4": -0.32}, "easiest_top_over_the_lowest_state_in_the_perfect_crystal_eV": {"r²SCAN+rVV10": 0.53, "rev-vdW-DF2": 0.5, "RPBE+D4": 0.21}, "easiest_direction_less_the_perfect_crystal_eV": {"r²SCAN+rVV10": 0.49, "rev-vdW-DF2": 0.52, "RPBE+D4": -0.01}, "agreement": "In r²SCAN+rVV10 and rev-vdW-DF2 the activation energy is higher along the interface. In RPBE+D4 the difference is within 0.05 eV of zero. They span 0.53 eV, or 102% of the largest.", "with_the_segregation_energy_counted": {"about": "That difference plus the segregation energy is the change in the activation energy of the flux of H, while it's dilute and in equilibrium with the perfect crystal. A strongly bound one soon fills its sites, and then gains less.", "easiest_direction_less_the_perfect_crystal_eV": {"r²SCAN+rVV10": -0.01, "rev-vdW-DF2": 0.0, "RPBE+D4": -0.33}, "agreement": "In RPBE+D4 that flux has a lower activation energy along the interface. In r²SCAN+rVV10 and rev-vdW-DF2 the difference is within 0.05 eV of zero. They span 0.33 eV, or 100% of the largest."}, "log10_rates": {"about": "The common logarithm of (kT/h) exp(−E/kT), per second, with that activation energy as E. The prefactor is assumed, and entropies and correlation are left out, so it may be off by a few powers of ten.", "at_100_C": {"easiest direction": {"r²SCAN+rVV10": -1.0, "rev-vdW-DF2": -0.8, "RPBE+D4": 5.7, "spread": 6.7}, "perfect crystal": {"r²SCAN+rVV10": 5.6, "rev-vdW-DF2": 6.1, "RPBE+D4": 5.7, "spread": 0.5}}, "at_400_C": {"easiest direction": {"r²SCAN+rVV10": 5.4, "rev-vdW-DF2": 5.6, "RPBE+D4": 9.2, "spread": 3.8}, "perfect crystal": {"r²SCAN+rVV10": 9.1, "rev-vdW-DF2": 9.4, "RPBE+D4": 9.2, "spread": 0.3}}}}, "structures": {"of": "H as an interstitial, at the interface, relaxed in r²SCAN+rVV10", "cell_A": [[9.4387, 2.3355, 0.0], [-6.7419, 7.0064, 0.0], [-5.3935, 1.557, 21.6788]], "interface_at_z_A": 10.84, "symbols": "Ru Ru Ru Ru Ru Ru Ru Ru Ru Ru Ru Ru Ru C C C C C C C C C C C C C C C C C C C C C C C C C C C C C C C C Ru Ru Ru Ru Ru Ru Ru Ru Ru Ru Ru Ru Ru Ru Ru Ru Ru Ru Ru Ru Ru Ru Ru Ru Ru Ru Ru Ru Ru Ru Ru Ru Ru Ru Ru Ru Ru Ru Ru Ru Ru Ru Ru Ru Ru Ru Ru Ru Ru Ru Ru Ru Ru Ru Ru Ru Ru Ru Ru Ru Ru Ru Ru Ru Ru Ru Ru Ru Ru Ru Ru Ru Ru Ru Ru Ru Ru Ru C C C C C C C C C C C C C C C C C C C C C C C C C C C C C C C C H", "lowest_form_A": [[3.69, 4.09, 18.67], [-7.1, 4.09, 18.67], [-8.45, 6.44, 18.67], [-3.05, 1.76, 18.67], [-4.41, 4.09, 18.67], [-5.76, 6.43, 18.68], [-7.1, 8.77, 18.68], [-1.71, 4.09, 18.67], [-3.06, 6.42, 18.67], [-4.4, 8.76, 18.68], [1.0, 4.09, 18.67], [-0.36, 6.43, 18.65], [-1.71, 8.77, 18.67], [-4.4, 7.6, 15.32], [-3.39, 8.57, 15.37], [-2.72, 5.85, 15.49], [-1.71, 6.82, 15.56], [-2.05, 8.18, 15.49], [-1.03, 9.15, 15.47], [-1.03, 4.09, 15.49], [-0.02, 5.06, 15.56], [-0.36, 6.43, 15.62], [0.66, 7.4, 15.56], [0.32, 8.76, 15.49], [-8.11, 7.4, 15.37], [0.65, 2.34, 15.32], [1.66, 3.31, 15.37], [1.33, 4.67, 15.49], [2.34, 5.65, 15.47], [2.0, 7.01, 15.49], [-6.42, 5.65, 15.37], [-6.76, 7.01, 15.32], [-5.75, 7.98, 15.28], [3.01, 2.92, 15.36], [4.02, 3.9, 15.39], [3.69, 5.26, 15.4], [-4.74, 3.9, 15.39], [-5.08, 5.26, 15.36], [-4.07, 6.24, 15.37], [5.37, 3.51, 15.4], [-3.05, 2.14, 15.39], [-3.39, 3.51, 15.4], [-2.38, 4.48, 15.47], [-1.71, 1.75, 15.36], [-0.7, 2.73, 15.37], [2.34, 4.87, 20.71], [0.99, 7.21, 20.7], [-9.8, 7.21, 20.71], [-4.4, 2.54, 20.71], [-5.75, 4.87, 20.71], [-7.1, 7.21, 20.71], [-1.71, 2.54, 20.71], [-3.06, 4.87, 20.71], [-4.4, 7.2, 20.71], [-5.75, 9.54, 20.71], [-0.36, 4.87, 20.7], [-1.7, 7.21, 20.7], [-3.05, 9.54, 20.71], [-0.36, 0.2, 1.16], [-1.71, 2.54, 1.16], [-3.05, 4.87, 1.16], [-4.4, 7.21, 1.16], [0.99, 2.54, 1.16], [-0.36, 4.88, 1.16], [-1.7, 7.21, 1.16], [3.69, 2.54, 1.16], [2.34, 4.87, 1.16], [0.99, 7.21, 1.16], [6.38, 2.54, 1.16], [5.04, 4.87, 1.15], [3.69, 7.21, 1.16], [7.73, 3.32, 3.29], [-3.05, 3.32, 3.29], [-4.4, 5.65, 3.29], [0.99, 0.98, 3.29], [-0.36, 3.32, 3.29], [-1.7, 5.65, 3.29], [-3.05, 7.99, 3.29], [2.34, 3.32, 3.29], [0.99, 5.65, 3.29], [-0.36, 7.99, 3.29], [5.04, 3.32, 3.29], [3.69, 5.65, 3.29], [2.34, 7.99, 3.29], [-7.1, 7.21, 5.42], [-1.71, 2.54, 5.42], [-3.06, 4.87, 5.42], [-4.4, 7.2, 5.42], [1.0, 2.54, 5.42], [-0.35, 4.87, 5.42], [-1.71, 7.21, 5.42], [3.69, 2.54, 5.42], [2.35, 4.87, 5.42], [1.0, 7.21, 5.42], [6.39, 2.54, 5.42], [5.04, 4.87, 5.42], [3.7, 7.2, 5.42], [-1.7, 0.98, 7.55], [-3.04, 3.32, 7.55], [-4.4, 5.65, 7.55], [-5.75, 7.99, 7.53], [-0.36, 3.3, 7.53], [-1.71, 5.65, 7.56], [-3.06, 8.0, 7.53], [2.34, 3.32, 7.55], [1.0, 5.65, 7.56], [-0.36, 8.0, 7.56], [5.03, 3.3, 7.55], [3.68, 5.66, 7.55], [2.36, 7.99, 7.53], [-7.09, 7.18, 9.59], [-1.71, 2.55, 9.64], [-3.07, 4.88, 9.61], [-4.38, 7.23, 9.6], [0.97, 2.54, 9.59], [-0.36, 4.86, 9.57], [-1.71, 7.22, 9.57], [3.71, 2.54, 9.65], [2.35, 4.85, 9.62], [1.01, 7.21, 9.56], [-0.34, 9.56, 9.62], [5.04, 4.87, 9.56], [-5.75, 4.86, 9.65], [-4.36, 7.58, 11.85], [-3.03, 7.2, 12.22], [-2.69, 5.84, 12.32], [-1.36, 5.46, 12.55], [-2.03, 8.17, 12.3], [-0.69, 7.8, 12.55], [-1.01, 4.11, 12.3], [0.34, 3.73, 12.22], [-0.34, 6.43, 12.69], [1.01, 6.05, 12.55], [0.32, 8.76, 12.32], [-7.78, 6.04, 12.22], [0.67, 2.38, 11.85], [-4.72, 8.96, 11.82], [1.34, 4.7, 12.32], [2.66, 4.32, 11.95], [2.0, 7.02, 12.3], [-6.1, 4.3, 11.97], [-6.78, 7.0, 11.85], [-5.4, 6.63, 11.82], [3.03, 2.93, 11.86], [-2.36, 9.52, 11.97], [3.68, 5.27, 11.89], [-4.39, 2.54, 11.78], [-5.07, 5.26, 11.86], [-3.68, 4.89, 11.96], [5.39, 3.49, 11.89], [-9.45, 7.76, 11.96], [-3.36, 3.53, 11.89], [-2.01, 3.14, 11.97], [-1.7, 1.77, 11.86], [-7.09, 8.38, 11.82], [-0.35, 6.43, 10.46]], "top_of_the_easiest_route_A": [[3.69, 4.09, 18.67], [-7.1, 4.09, 18.67], [-8.45, 6.44, 18.67], [-3.05, 1.76, 18.67], [-4.41, 4.09, 18.67], [-5.76, 6.43, 18.68], [-7.1, 8.77, 18.68], [-1.71, 4.09, 18.67], [-3.06, 6.42, 18.67], [-4.4, 8.76, 18.68], [1.0, 4.09, 18.67], [-0.36, 6.43, 18.65], [-1.71, 8.77, 18.67], [-4.4, 7.6, 15.32], [-3.39, 8.57, 15.37], [-2.72, 5.85, 15.49], [-1.71, 6.82, 15.56], [-2.05, 8.18, 15.49], [-1.03, 9.15, 15.47], [-1.03, 4.09, 15.49], [-0.02, 5.06, 15.56], [-0.36, 6.43, 15.62], [0.66, 7.4, 15.56], [0.32, 8.76, 15.49], [-8.11, 7.4, 15.37], [0.65, 2.34, 15.32], [1.66, 3.31, 15.37], [1.33, 4.67, 15.49], [2.34, 5.65, 15.47], [2.0, 7.01, 15.49], [-6.42, 5.65, 15.37], [-6.76, 7.01, 15.32], [-5.75, 7.98, 15.28], [3.01, 2.92, 15.36], [4.02, 3.9, 15.39], [3.69, 5.26, 15.4], [-4.74, 3.9, 15.39], [-5.08, 5.26, 15.36], [-4.07, 6.24, 15.37], [5.37, 3.51, 15.4], [-3.05, 2.14, 15.39], [-3.39, 3.51, 15.4], [-2.38, 4.48, 15.47], [-1.71, 1.75, 15.36], [-0.7, 2.73, 15.37], [2.35, 4.87, 20.71], [1.0, 7.2, 20.7], [-9.79, 7.2, 20.71], [-4.4, 2.53, 20.71], [-5.75, 4.87, 20.71], [-7.1, 7.2, 20.71], [-1.7, 2.54, 20.71], [-3.05, 4.87, 20.71], [-4.39, 7.2, 20.71], [-5.74, 9.54, 20.71], [-0.35, 4.87, 20.7], [-1.7, 7.2, 20.7], [-3.04, 9.54, 20.71], [-0.34, 0.19, 1.16], [-1.69, 2.53, 1.16], [-3.04, 4.86, 1.16], [-4.39, 7.2, 1.16], [1.0, 2.53, 1.16], [-0.34, 4.86, 1.16], [-1.69, 7.2, 1.16], [3.7, 2.53, 1.16], [2.36, 4.86, 1.15], [1.0, 7.2, 1.16], [6.4, 2.53, 1.16], [5.05, 4.86, 1.15], [3.7, 7.2, 1.16], [7.76, 3.3, 3.29], [-3.03, 3.3, 3.29], [-4.38, 5.64, 3.29], [1.01, 0.97, 3.29], [-0.33, 3.3, 3.28], [-1.68, 5.64, 3.29], [-3.03, 7.98, 3.29], [2.36, 3.3, 3.29], [1.02, 5.64, 3.29], [-0.34, 7.97, 3.28], [5.06, 3.31, 3.29], [3.71, 5.64, 3.29], [2.37, 7.97, 3.28], [-7.06, 7.19, 5.41], [-1.68, 2.52, 5.41], [-3.03, 4.86, 5.41], [-4.37, 7.19, 5.42], [1.03, 2.52, 5.42], [-0.33, 4.86, 5.4], [-1.68, 7.19, 5.42], [3.72, 2.52, 5.42], [2.37, 4.85, 5.42], [1.03, 7.19, 5.41], [6.41, 2.52, 5.41], [5.06, 4.86, 5.42], [3.72, 7.19, 5.42], [-1.66, 0.94, 7.52], [-3.01, 3.29, 7.55], [-4.36, 5.62, 7.55], [-5.72, 7.96, 7.53], [-0.31, 3.31, 7.5], [-1.67, 5.62, 7.55], [-3.02, 7.97, 7.55], [2.38, 3.28, 7.55], [1.03, 5.63, 7.54], [-0.32, 7.96, 7.54], [5.07, 3.28, 7.55], [3.71, 5.64, 7.54], [2.39, 7.96, 7.54], [-7.06, 7.15, 9.59], [-1.59, 2.47, 9.54], [-2.99, 4.86, 9.59], [-4.35, 7.19, 9.6], [0.99, 2.51, 9.61], [-0.34, 4.85, 9.56], [-1.65, 7.18, 9.56], [3.78, 2.51, 9.64], [2.38, 4.81, 9.6], [1.03, 7.16, 9.57], [-0.3, 9.5, 9.55], [5.04, 4.83, 9.59], [-5.7, 4.81, 9.68], [-4.38, 7.58, 11.85], [-3.04, 7.2, 12.2], [-2.71, 5.84, 12.36], [-1.36, 5.46, 12.55], [-2.04, 8.17, 12.3], [-0.7, 7.79, 12.49], [-1.02, 4.1, 12.46], [0.32, 3.73, 12.25], [-0.35, 6.43, 12.57], [0.99, 6.05, 12.41], [0.31, 8.76, 12.36], [-7.8, 6.04, 12.17], [0.64, 2.37, 11.91], [-4.74, 8.96, 11.79], [1.32, 4.69, 12.23], [2.66, 4.31, 11.89], [1.98, 7.02, 12.17], [-6.1, 4.3, 11.92], [-6.8, 7.02, 11.86], [-5.41, 6.62, 11.82], [3.03, 2.93, 11.85], [-2.37, 9.53, 12.07], [3.69, 5.27, 11.94], [-4.39, 2.54, 12.09], [-5.06, 5.25, 11.91], [-3.71, 4.87, 12.18], [5.38, 3.51, 12.23], [-9.47, 7.79, 12.31], [-3.39, 3.52, 12.34], [-2.04, 3.13, 12.43], [-1.71, 1.77, 12.25], [-7.12, 8.39, 12.0], [-2.97, 2.48, 10.46]]}, "notes_on_the_results": {"doubts": ["For H on a site, at the interface: in RPBE+D4, the program warns that its dispersion energy in the cell without the defect may not compare with other structures'.", "For H on a site, at the interface: in RPBE+D4, the program warns that its dispersion energy at its lowest form may not compare with other structures'.", "For H as an interstitial, at the interface: in RPBE+D4, the program warns that its dispersion energy in the cell without the defect may not compare with other structures'.", "For H as an interstitial, at the interface: in RPBE+D4, the program warns that its dispersion energy at its lowest form may not compare with other structures'.", "For H as an interstitial, at the interface: in RPBE+D4, the program warns that its dispersion energy at its highest point along [2-1-10] may not compare with other structures'.", "For H as an interstitial, at the interface: in RPBE+D4, the program warns that its dispersion energy at its highest point along [01-10] may not compare with other structures'."]}, "run_times": ["r²SCAN+rVV10 stresses of the perfect crystal, for its lattice, in the DFT code (2 atoms): 25 s on 16 vCPUs (AMD EPYC).", "search for forms and paths on the learned potential PET-MAD, 11 runs (96 to 156 atoms): 2 to 646 s each on 8 vCPUs (AMD EPYC, Intel Xeon).", "search for forms and paths on the learned potential PET-MAD (156 atoms): 5,097 s on 16 vCPUs (Intel Xeon).", "force constants on the learned potential PET-MAD, from which DFT's optimiser starts, 7 runs (155 to 156 atoms): 49 to 160 s each on 8 vCPUs (AMD EPYC, Intel Xeon).", "r²SCAN+rVV10 relaxations of forms, paths and saddles in the DFT code, 9 runs (155 to 156 atoms): 27 to 109 s each on one H100.", "r²SCAN+rVV10 single point, with a search for lower electronic states, in the DFT code, 12 runs (155 to 156 atoms): 67 to 109 s each on one H100.", "rev-vdW-DF2 stresses of the perfect crystal, for its lattice, in the DFT code (2 atoms): 16 s on 16 vCPUs (AMD EPYC).", "rev-vdW-DF2 single point, with a search for lower electronic states, in the DFT code, 5 runs (155 to 156 atoms): 27 to 47 s each on one H100.", "RPBE+D4 stresses of the perfect crystal, for its lattice, in the DFT code (2 atoms): 14 s on 16 vCPUs (AMD EPYC).", "RPBE+D4 single point, with a search for lower electronic states, in the DFT code, 5 runs (155 to 156 atoms): 27 to 50 s each on one H100.", "r²SCAN+rVV10 relaxations of forms, paths and saddles in the DFT code, 3 runs (96 to 97 atoms): 283 to 330 s each on 8 vCPUs (AMD EPYC, AMD EPYC 9755).", "r²SCAN+rVV10 single point, with a search for lower electronic states, in the DFT code, 4 runs (96 to 97 atoms): 706 to 1,239 s each on 8 vCPUs (AMD EPYC, AMD EPYC 9755).", "rev-vdW-DF2 single point, with a search for lower electronic states, in the DFT code, 4 runs (96 to 97 atoms): 410 to 817 s each on 8 vCPUs (AMD EPYC, AMD EPYC 9755).", "RPBE+D4 single point, with a search for lower electronic states, in the DFT code, 4 runs (96 to 97 atoms): 544 to 742 s each on 8 vCPUs (AMD EPYC 9755)."]}